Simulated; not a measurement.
{"property": "ideal tensile strength", "host": "W", "host_structure": "bcc", "load": "tension along [1 0 0]", "guest": "Ga on 1 of 16 W sites", "cell": "W15Ga", "series": ["The ideal strength of bcc W in tension along [1 0 0], with a guest on 1 of 16 W sites", "The ideal strength of bcc W in tension along [1 0 0], by its share of Ga on W sites"], "definition": "The crystal is stretched along [1 0 0], which is z, with its atoms and the other five stresses relaxed. The x axis is along [0 1 0]. The guests form an ordered, neutral superlattice, whether or not so much would dissolve. Its planes of guests can set the peak, so a random solution's strength may be quite different. The ideal strength is the first peak of the true stress against the engineering strain, along a path that keeps the cell's periodicity and the symmetry that the load leaves. It is an upper bound for a crystal with no defects, and real ones usually fail far below it.", "method": "r²SCAN, PBEsol and RPBE each relaxed the crystal and followed its own path, in VASP 6.6.1 (a patched build), in a cell of 16 atoms with 432 k-points and Methfessel–Paxton smearing of 0.2 eV. All values are from plane waves to 600 eV and the PAW datasets W_sv_GW and Ga_h. Stresses were corrected for the basis's Pulay stress. An optimiser of ours relaxed whatever the load's symmetry leaves free, until what was left should change the stress by about 1% or 0.02 GPa, though a point, even the peak, can be some 6% high where the crystal is about to give way. The highest point was then nudged, within that symmetry, and relaxed again more tightly. A fall of under 2% or 0.12 GPa isn't counted as a peak. The peak is the highest calculated point, so its strain can be off by half a step, and its stress can be about 2% low. The runs had no spin, and at the highest stress a start from parallel moments found no lower state. With no load, the cell was also relaxed from a shake, which found nothing over 0.015 eV lower. The pure host's path, on its own usual k-mesh, was tested near its highest stress, and further back if it was unstable there. The test took the phonons by finite displacements (Phonopy), at the 32 wavevectors of a supercell of 32 atoms with 216 k-points, and long waves in every direction from the elastic constants under that stress. It misses instabilities at other wavevectors, and any that has healed by that strain. Wavevectors are in the conventional cell's reciprocal vectors. There is no spin–orbit coupling, zero-point motion or temperature.", "known_errors": "Values of this sort haven't been checked against measurements. In a sample of cases, a finer k-mesh with less smearing moved most peaks by under 1%, but several metals' by up to 7%. Where a curve pauses, the mesh can also decide whether that pause counts as the first peak, and so change the value severalfold. Single points in a second code, our DFT code, on the same structures gave most peak stresses within 2%, and all over 1 GPa within 6%. A metal's first slope is less certain than its peak. In tests of a metal with a guest, the finer mesh moved changes from the pure host of under 20% by up to 2 percentage points, so a smaller change means little.", "peak_stress_GPa": {"r2SCAN": 25.8, "PBEsol": 24.0, "RPBE": 21.9}, "agreement": "The methods span 3.9 GPa, or 16% of their mean size.", "strain_at_the_peak_percent": {"r2SCAN": 15.0, "PBEsol": 12.5, "RPBE": 12.5}, "how_the_path_ends": {"r2SCAN, PBEsol and RPBE": "The stress passes through a smooth peak."}, "earlier_instability": "Whether a distortion that the path forbids sets in earlier wasn't tested. In r²SCAN, in the pure host, no tested phonon or long wave is clearly unstable at a strain of 12.5%, where the stress is 96% of its highest.", "pure_host_peak_stress_on_the_same_k_points_GPa": {"r2SCAN": 32.3, "PBEsol": 29.8, "RPBE": 27.4}, "change_from_the_pure_host_percent": {"r2SCAN": -20.3, "PBEsol": -19.7, "RPBE": -20.1}, "agreement_on_the_change": "The methods agree on the sign. They span 0.6 percentage points, or 3% of their mean size.", "unstrained_crystal": {"space_group": "Pm-3m (221)", "conventional_cell_to_which_the_indices_refer_as_a_mean_over_the_supercell": {"r2SCAN": {"a_ang": 3.161}, "PBEsol": {"a_ang": 3.148}, "RPBE": {"a_ang": 3.191}}, "volume_that_the_guest_adds_good_to_about_1_r2SCAN_ang3": -1.5, "structure_r2SCAN": {"cell_ang": [[0.0, 6.321, 0.0], [6.321, 0.0, 0.0], [0.0, 0.0, -6.321]], "atoms_ang": ["W 1.590 4.731 -4.731", "W 4.731 1.590 -4.731", "W 0.000 0.000 -3.161", "W 1.590 1.590 -1.590", "W 3.161 0.000 0.000", "W 0.000 3.161 0.000", "W 1.590 1.590 -4.731", "W 3.161 3.161 -3.161", "W 4.731 1.590 -1.590", "W 1.590 4.731 -1.590", "W 3.161 3.161 0.000", "W 4.731 4.731 -4.731", "W 0.000 3.161 -3.161", "W 3.161 0.000 -3.161", "W 4.731 4.731 -1.590", "Ga 0.000 0.000 0.000"]}}, "path_r2SCAN": {"columns": ["strain_percent", "stress_GPa", "energy_meV_per_atom", "volume_change_percent", "strain_along_x_percent", "strain_along_y_percent", "the_W–W_bond_that_stretches_most_ang"], "rows": ["0.0 | 0.01 | 0.0 | 0.0 | 0.0 | 0.0 | 3.181", "1.0 | 3.82 | 1.9 | 0.4 | -0.3 | -0.3 | 3.215", "2.5 | 9.01 | 11.3 | 1.0 | -0.7 | -0.7 | 3.266", "5.0 | 16.4 | 42.2 | 2.1 | -1.4 | -1.4 | 3.352", "7.5 | 21.5 | 87.7 | 2.9 | -2.2 | -2.2 | 3.44", "10.0 | 24.3 | 141.6 | 3.5 | -3.0 | -3.0 | 3.528", "12.5 | 25.7 | 199.3 | 4.0 | -3.9 | -3.9 | 3.61", "15.0 | 25.8 | 257.5 | 4.3 | -4.8 | -4.8 | 3.682", "17.5 | 24.8 | 313.7 | 4.3 | -5.8 | -5.8 | 3.742"]}, "path_PBEsol_strain_percent_and_stress_GPa": "0.0 0.0; 1.0 3.68; 2.5 8.67; 5.0 15.7; 7.5 20.6; 10.0 23.1; 12.5 24.0; 15.0 23.7; 17.5 21.6", "path_RPBE_strain_percent_and_stress_GPa": "0.0 -0.01; 1.0 3.35; 2.5 7.9; 5.0 14.3; 7.5 18.7; 10.0 21.0; 12.5 21.9; 15.0 21.8; 17.5 20.3", "at_the_highest_stress_r2SCAN": {"space_group": "P4/mmm (123)", "stresses_xx_yy_zz_yz_xz_xy_GPa_tension_positive": [-0.01, -0.01, 25.8, 0.0, 0.0, 0.0], "bonds_in_the_cell_with_their_lengths_unstrained_and_here_ang": ["4 W–W: 3.18 to 3.68", "2 W–Ga: 3.16 to 3.63", "6 W–W: 3.16 to 3.63", "4 W–W: 3.14 to 3.59", "8 W–W: 2.73 to 2.82", "16 W–W: 2.74 to 2.81", "8 W–W: 2.72 to 2.78", "4 more sets", "12 W–W: 3.16 to 3.01", "4 W–Ga: 3.16 to 3.01", "8 W–W: 3.18 to 3.01"], "structure": {"cell_ang": [[0.0, 6.019, 0.0], [6.019, 0.0, 0.0], [0.0, 0.0, -7.27]], "atoms_ang": ["W 1.504 4.515 -5.429", "W 4.515 1.504 -5.429", "W 0.000 0.000 -3.635", "W 1.504 1.504 -1.841", "W 3.009 0.000 0.000", "W 0.000 3.009 0.000", "W 1.504 1.504 -5.429", "W 3.009 3.009 -3.635", "W 4.515 1.504 -1.841", "W 1.504 4.515 -1.841", "W 3.009 3.009 0.000", "W 4.515 4.515 -5.429", "W 0.000 3.009 -3.635", "W 3.009 0.000 -3.635", "W 4.515 4.515 -1.841", "Ga 0.000 0.000 0.000"]}}, "run_times": ["r²SCAN relaxation of the crystal, in VASP, 2 runs (1 atoms): 32 to 237 s each on 16 vCPUs (AMD EPYC).", "r²SCAN relaxations of the crystal with its guest, in VASP (16 atoms): 1,663 s on 32 vCPUs (AMD EPYC).", "r²SCAN relaxations along the path, in VASP, 3 runs (16 atoms): 1,205 to 1,280 s each on 32 vCPUs (AMD EPYC).", "r²SCAN relaxations along the path, in VASP, 2 runs (1 atoms): 268 to 558 s each on 16 vCPUs (AMD EPYC, Intel Xeon).", "r²SCAN phonons and stiffness of the unstrained crystal, in VASP (32 atoms): 3,227 s on 32 vCPUs (AMD EPYC).", "r²SCAN phonons and stiffness of the strained crystal, in VASP (32 atoms): 3,021 s on 32 vCPUs (AMD EPYC).", "r²SCAN single point at the peak, and a trial of moments, in VASP (16 atoms): 1,205 s on 32 vCPUs (AMD EPYC).", "PBEsol relaxation of the crystal, in VASP (16 atoms): 231 s on 32 vCPUs (AMD EPYC).", "PBEsol relaxations along the path, in VASP, 2 runs (16 atoms): 989 to 1,358 s each on 32 vCPUs (AMD EPYC, Intel Xeon).", "PBEsol relaxation of the crystal, in VASP (1 atoms): 34 s on 16 vCPUs (Intel Xeon).", "PBEsol relaxations along the path, in VASP (1 atoms): 265 s on 16 vCPUs (AMD EPYC).", "RPBE relaxation of the crystal, in VASP (16 atoms): 298 s on 32 vCPUs (AMD EPYC).", "RPBE relaxations along the path, in VASP, 2 runs (16 atoms): 438 to 1,453 s each on 32 vCPUs (Intel Xeon).", "RPBE relaxation of the crystal, in VASP (1 atoms): 74 s on 16 vCPUs (AMD EPYC).", "RPBE relaxations along the path, in VASP (1 atoms): 141 s on 16 vCPUs (Intel Xeon)."]}